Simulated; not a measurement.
{"formula": "La3MgGaSe7", "space_group": "P6_3", "property": "band gap", "method": {"name": "HSE06, without phonons or spin–orbit coupling, but for the values that name the coupling", "program": "dft", "known_error": "In our tests on 150 semiconductors to which it gave 1 to 4 eV, HSE06 missed the measured gap by 0.3 eV on average, and was up to about 1 eV too narrow in ionic ones."}, "notes": ["HSE06's band edges were sought on its k-mesh, at points where the ground state's bands lie at or near their edges, and where its own levels pointed to a narrower gap. So a place that symmetry doesn't fix is usually taken from those bands, and is only rough.", "The change that spin–orbit coupling makes to the gap is from HSE06 made self-consistent with it.", "In our tests on 16 gaps under 4 eV, HSE06 with the coupling was 0.2 eV narrower than measured on average, and it can be 1 eV narrower in an ionic crystal.", "Coordinates of k are in the reciprocal axes of the conventional cell."], "structure": {"cell": {"a": 10.57, "c": 6.396}, "sites": [["La", "6c", 0.1498, 0.3763, 0], ["Mg", "2a", 0, 0, 0.2074], ["Ga", "2b", "1/3", "2/3", 0.5859], ["Se", "2b", "1/3", "2/3", 0.2154], ["Se", "6c", 0.092, 0.5717, 0.7295], ["Se", "6c", 0.0978, 0.241, 0.4498]], "relaxed_in": "r²SCAN+rVV10", "starting_structure": "a guess, made by putting other elements into another crystal's structure, and relaxing or resizing it with learned potentials"}, "values": {"band_gap_eV": 2.78, "gap_type": "indirect", "valence_top_at": "Γ", "conduction_bottom_at": "K", "least_direct_gap_eV": 3.06, "least_direct_gap_at": "near k = (0.25, 0.25, 0)", "band_gap_with_spin_orbit_eV": 2.66, "least_direct_gap_with_spin_orbit_eV": 2.96}, "ground_state": {"method": "r²SCAN+rVV10", "program": "dft", "energy_above_hull_meV_per_atom": 0, "band_gap_eV": 2.26, "magnetic_order": "none"}, "run_times": {"this_property": ["HSE06 single point with band energies (24 atoms, 36 k-points, bands at 6 k-points): 73 s on 32 vCPUs (AMD EPYC).", "HSE06 single point with band energies (24 atoms, 12 k-points, bands at 7 k-points): 2.0 min on 16 vCPUs (AMD EPYC).", "r²SCAN+SOC single point with band energies (24 atoms, 12 k-points, with a search for the band edges over many further k-points): 37 s on 16 vCPUs (AMD EPYC).", "HSE06+SOC single point with band energies (24 atoms, 12 k-points, bands at 3 k-points): 7.3 min on 32 vCPUs (AMD EPYC).", "r²SCAN single point (24 atoms, 36 k-points): 33 s on 4 vCPUs (AMD EPYC).", "r²SCAN single point (24 atoms, 96 k-points): 17 s on 16 vCPUs (AMD EPYC).", "r²SCAN single point with band energies, 2 runs (24 atoms, 36 k-points): 31 s (bands at 37 k-points) and 33 s (bands at 29 k-points) on 16 vCPUs (AMD EPYC).", "Together these used 5.6 vCPU-hours."]}}